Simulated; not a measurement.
{"formula": "CaSO3", "space_group": "P2_1/c", "property": "lattice thermal conductivity", "of": {"temperature_K": 300}, "method": {"name": "the phonons' Boltzmann equation with three-phonon, four-phonon and isotope scattering, and wave-like tunnelling between branches, on forces from r²SCAN", "program": "The DFT code, phono3py 4.13 and FourPhonon 1.3, with our own scripts for the force constants", "known_error": "In our test of r²SCAN near 300 K on 44 crystals that are bonded in three dimensions, it lay typically 13% above single crystals' measured values and 50% above polycrystals', and one in ten was off by a factor of 2."}, "notes": ["The crystal is taken as perfectly ordered, and any mixing of its elements on one kind of site, as in a solid solution, would usually lower the conductivity, and greatly if their masses differ widely.", "The conductivity is a mean over directions, for the perfect lattice as it is at 0 K, whether or not that survives to this temperature.", "The force constants were fitted to the forces in 70 randomly displaced supercells, with Born charges found by perturbation theory with r²SCAN.", "The strongest bonds set the cubic forces' share, which says little of a loosely held atom.", "The carriers' medians are weighted by the heat that each mode carries, and that of the free path needn't be the product of the other two. These medians follow whichever modes still carry the heat, so more scattering can raise them.", "Branches are counted from the lowest at each wavevector.", "The phonons' mesh has 343 wavevectors, and a listed mode's share of the heat is that of all its equivalent wavevectors together. The modes nearest Γ also stand for the longer waves that the mesh misses, so their shares, and those of the lowest frequencies, depend on the mesh.", "Tunnelling between branches is in the conductivity, and is left out of the shares of the heat and of the medians.", "An element's sites are numbered in the order in which the structure lists them.", "Wavevectors q are in the reciprocal axes of the conventional cell.", "The remaining notes are on the crystal's structure and ground state.", "The gap in r²SCAN is typically 20 to 30% too narrow, by our tests."], "structure": {"cell": {"a": 6.21, "b": 6.678, "c": 7.977, "beta": 127.73}, "sites": [["Ca", "4e", 0.165, 0.1425, 0.3781], ["S", "4e", 0.3411, 0.665, 0.5967], ["O", "4e", 0.0991, 0.685, 0.9876], ["O", "4e", 0.2158, 0.0105, 0.9424], ["O", "4e", 0.383, 0.5957, 0.7973]], "relaxed_in": "r²SCAN", "starting_structure": "a guess, made by putting other elements into another crystal's structure, and relaxing or resizing it with learned potentials"}, "values": {"conductivity_W_per_m_K": 3.4, "conductivity_by_axis_W_per_m_K": {"a": 2.4, "b": 3.8, "c": 3.5}, "principal_conductivities_W_per_m_K": [2.4, 3.8, 4.0], "isotopically_pure_conductivity_W_per_m_K": 3.4, "conductivity_in_100_nm_grains_W_per_m_K": 2.8, "conductivity_by_axis_within_one_100_nm_grain_W_per_m_K": {"a": 1.9, "b": 3.1, "c": 2.9}, "frequency_below_which_heat_is_carried_in_100_nm_grains_cm-1": {"50%": 85, "90%": 194}, "percent_of_heat_by_the_lowest_three_branches_in_100_nm_grains": 64, "lattice_thermal_diffusivity_mm2_per_s": 1.5, "isochoric_heat_capacity_MJ_per_m3_K": 2.27, "heat_carriers": {"median_free_path_nm": 12, "median_speed_km_per_s": 3.1, "median_lifetime_ps": 4.0, "percent_of_heat_capacity_that_carries_half_the_heat": 1.4}, "frequency_below_which_heat_is_carried_cm-1": {"50%": 72, "90%": 182}, "percent_of_heat_by_frequency_cm-1": {"0 to 25": 5, "25 to 50": 20, "50 to 75": 28, "75 to 100": 14, "100 to 125": 9, "125 to 150": 7, "150 to 175": 6, "175 to 200": 3, "200 to 225": 2, "225 to 250": 1, "over 250": 5}, "percent_of_heat_by_branch": {"1": 26, "2": 22, "3": 21, "4": 4, "5": 2, "6": 2, "7 to 60": 22}, "modes_that_carry_the_most_heat": [{"branch": 3, "at": "q = (0, 1/7, 1/7)", "equivalent_wavevectors": 4, "frequency_cm-1": 70, "speed_km_per_s": 6.3, "lifetime_ps": 6.3, "percent_of_heat": 2.4}, {"branch": 3, "at": "q = (0, 1/7, 0)", "equivalent_wavevectors": 2, "frequency_cm-1": 53, "speed_km_per_s": 7.2, "lifetime_ps": 7.5, "percent_of_heat": 2.1}, {"branch": 1, "at": "q = (1/7, 0, −1/7)", "equivalent_wavevectors": 2, "frequency_cm-1": 19, "speed_km_per_s": 2.7, "lifetime_ps": 46, "percent_of_heat": 2.0}, {"branch": 2, "at": "q = (0, 1/7, 0)", "equivalent_wavevectors": 2, "frequency_cm-1": 28, "speed_km_per_s": 3.8, "lifetime_ps": 27, "percent_of_heat": 2.0}, {"branch": 1, "at": "q = (1/7, 1/7, −1/7)", "equivalent_wavevectors": 4, "frequency_cm-1": 32, "speed_km_per_s": 3.1, "lifetime_ps": 21, "percent_of_heat": 2.0}, {"branch": 3, "at": "q = (0, 0, 1/7)", "equivalent_wavevectors": 2, "frequency_cm-1": 54, "speed_km_per_s": 6.9, "lifetime_ps": 7.5, "percent_of_heat": 2.0}, {"branch": 1, "at": "q = (0, 0, 1/7)", "equivalent_wavevectors": 2, "frequency_cm-1": 23, "speed_km_per_s": 3.2, "lifetime_ps": 34, "percent_of_heat": 1.9}, {"branch": 3, "at": "q = (1/7, 1/7, 0)", "equivalent_wavevectors": 4, "frequency_cm-1": 69, "speed_km_per_s": 5.8, "lifetime_ps": 6.0, "percent_of_heat": 1.9}], "heat_capacity_weighted_anharmonic_linewidth_percent_of_frequency": 2.1, "cubic_forces_at_classical_thermal_displacements_percent_of_harmonic": 14, "four_phonon_percent_of_heat_carrying_phonons_scattering": 12, "tunnelling_percent_of_conductivity": 11}, "ground_state": {"method": "r²SCAN", "program": "dft", "energy_above_hull_meV_per_atom": 85, "magnetic_order": "none"}, "notes_on_the_results": {"notes": ["The direction of the lowest principal value lies 5° from a.", "The conductivity would be 16% higher without four-phonon scattering, and unchanged in the relaxation-time approximation.", "Our own correction for the longest sound waves, which phono3py's mesh samples poorly, gives 12% of the conductivity.", "The grains' walls are taken to scatter every phonon. The conductivity in grains includes 0.38 W/(m K) of tunnelling, which was calculated again with the walls' scattering added to the modes' widths. The values by axis within one grain include tunnelling.", "Tunnelling isn't calculated again for the mean values without four-phonon scattering and with one isotope of each element, but is held at 0.38 W/(m K).", "By the fitted force constants, the lowest optical mode at Γ is 112 cm⁻¹, with 47% of its kinetic energy on O (22% on O1 and 18% on O3), 30% on Ca and 23% on S; and the lowest mode of the waves that double the cell, at q = (1/2, 0, 1/2), is 66 cm⁻¹, with 40% of its kinetic energy on O (16% on O3 and 13% on O1), 37% on Ca and 23% on S. A mode can be low because its atoms are heavy, so these shares needn't show which atom is held most loosely.", "A separate calculation of its harmonic spectrum, by frozen waves, found no imaginary mode at its own wavevectors."]}, "run_times": {"this_property": ["Drawing of randomly displaced supercells: 2 s on 4 vCPUs (AMD EPYC).", "r²SCAN single point, 62 runs: from 8 s (100 atoms, 2 k-points) to 51 s (100 atoms, 2×2×2 k-mesh) on 16 vCPUs (Intel Xeon), summing to 16 min.", "r²SCAN single point, 12 runs: from 9 s to 23 s (both of those: 60 atoms, 4 k-points) on 4 vCPUs, summing to 3.7 min.", "r²SCAN DFPT permittivity and Born charges with their ground state (20 atoms, 36 k-points, further k-points of its own for the field's response): 22 s on 16 vCPUs (Intel Xeon).", "phono3py and FourPhonon, phonon Boltzmann transport with three-phonon scattering and randomly sampled four-phonon processes, after a fit of force constants to given forces (20 atoms, 343 three-phonon q-points): 5.6 min on 16 vCPUs (AMD EPYC).", "Together these used 6.0 vCPU-hours."]}}